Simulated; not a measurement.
{"formula": "Au3SbS3", "space_group": "R3c", "property": "Bader charges", "method": {"name": "r²SCAN, with Bader's analysis of the density", "program": "our DFT code", "known_error": "In our tests on over 100 crystals, our DFT code's and VASP's mean charges of an element differed by 0.01 e in the median, and by about 0.3 e at most, in perchlorates, where our DFT code's match a calculation with all the electrons."}, "notes": ["A Bader charge is not an oxidation state: in a salt it's usually smaller, and in an alloy it also counts how the atoms share the space.", "Our own script averages the atoms' charges, and gives any maximum of the density on a bond between two like atoms of a non-metal or metalloid to those atoms.", "The values leave out spin–orbit coupling.", "The remaining notes are on the crystal's structure and ground state.", "The gap in r²SCAN is typically 20 to 30% too narrow, by our tests."], "caution": "The crystal's structure or ground state is in some doubt; see the notes after the results.", "values": {"mean_charges_e": {"Au": 0.14, "Sb": 1.17, "S": -0.53}, "mean_basin_volumes_Å3": {"Au": 24.4, "Sb": 22.5, "S": 21.5}}, "structure": {"cell": {"a": 10.95, "c": 9.265}, "sites": [["Au", "18b", 0.0629, 0.281, 0], ["Sb", "6a", 0, 0, 0.3147], ["S", "18b", 0.2103, 0.4445, 0.8309]], "relaxed_in": "r²SCAN", "starting_structure": "a guess, made by putting other elements into another crystal's structure, and relaxing or resizing it with learned potentials"}, "ground_state": {"method": "r²SCAN", "program": "our DFT code", "energy_above_hull_meV_per_atom": 3, "magnetic_order": "none"}, "notes_on_the_results": {"notes": ["The remaining notes are on the crystal's structure and ground state.", "Learned potentials relaxed some other structures of this formula and put them higher, and DFT didn't calculate them, so one may still be lower."]}, "run_times": {"this_property": ["Our DFT code, r²SCAN single point with Bader charges (14 atoms, 144 k-points): 17 s on 4 vCPUs (AMD EPYC)."]}}